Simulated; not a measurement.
{"property": "local vibrational modes of a defect", "host": "orthorhombic Si₂N₂O", "formula": "Si2N2O", "defect": "N on a site of O paired with a vacancy of O", "symbol": "N_O–v_O", "charge": "+1", "space_group_of_the_host": "Cmc2_1", "series": ["Local modes of N on a site of O paired with another defect, in orthorhombic Si₂N₂O", "Local modes of N_O–v_O in orthorhombic Si₂N₂O, by charge", "Local modes of N_O–v_O(+1) across hosts"], "method": "Every value is calculated by DFT, and not measured, in the plane-wave PAW program VASP 6.6.1, and is in the meta-GGA r²SCAN unless it's under another method's name. The cell has 80 sites, on the lattice of r²SCAN in our DFT code, with one mean-value k-point, a cutoff of 500 eV and the PAW files N_GW_new, O_GW_new and Si. Its charge has a uniform background, and its forces no correction for that. Each run began with a rough one in PBEsol, from neutral atoms, whose mismatch in charge can set off a BRMIX warning there. The form and spin that it starts from were the lowest at this charge in HSE06, in a search of many sites, shapes and spins in our DFT code, on an earlier build, in which this charge is stable for some Fermi levels. That leaves out states whose carrier spreads into the host's bands. Such a search misses a lower form in about 4% of cases. r²SCAN relaxed that start, and moved the light atom (N#1) by ±0.02 Å along three axes. The other force constants began as the perfect supercell's in r²SCAN, with guessed springs for new bonds. Those that a local mode needs were then calculated, by further moves along it, until at least 95% of it lay along calculated moves. That analysis is by our own code. To compare methods, the screened hybrid HSE06 and the GGAs PBEsol and RPBE were each set to relax the defect in that cell, and to move it there along the highest of those modes, up to three (only the highest of a degenerate set), allowing for a small change in their shape. All keep that one lattice. Each method's own would change its values. There is no dispersion term, spin–orbit coupling, temperature or zero-point expansion of the lattice.", "lab_check": "For modes of heavier atoms, r²SCAN passed a check against 45 measured lines in semiconductors, with none in an oxide. It found no mode for one. Its harmonic values of the rest were 2.0% off on average and 9% at worst, and its changes between defects in one host were 8% off, with the right sign in 269 of the 270 that were over 3%. HSE06 was about 2% off, and PBEsol and RPBE 3 to 4% too low. Over both H and heavier atoms, 45 isotope shifts were 4.6% off. Most of the measured lines were read in abstracts, reviews and tables, and no mode in a gap of the host's bands was among them.", "known_error": "In 95 defects in oxides, nitrides and other crystals with wide gaps, a cell of about twice this size changed local modes by 0.5% on average and 2.6% at most, but for one that relaxed otherwise. A 2×2×2 k-mesh changed those of about 120 defects by 0.2% on average and 3% at most. Harder PAW files at 950 eV changed 115 defects' modes by 0.5% on average and 7% at most. Moving every atom changed three defects' by at most 0.2%. A mode near a band's edge can count as local in one cell and not in another, and one can be missed if it's weakly localised, above all in a gap, or if it lies mostly on a displaced neighbour. Under 1,000 cm⁻¹ HSE06's values, which come from its forces, are now and then rough. ", "definitions": "A local mode here lies outside the perfect crystal's phonon bands (over 1% above their top, or in a gap and 2.5% clear of them), and has at least 30% of its kinetic energy on the light atoms and their neighbours. The defect's other atoms may have modes of their own, which are given apart, and only where they were calculated and lie over 2% above the bands. The point group is that of the atoms within about 3 Å of the defect, to 0.05 Å. Modes that it makes degenerate are given as one, at their mean, since the cell's shape and its k-points can split them, and can lower the point group too. Wavenumbers are harmonic unless they're called anharmonic, and are for each element's commonest isotope. Whether a mode shows in infrared absorption or Raman scattering isn't calculated. A light atom's force constants and own wavenumbers are with every other atom held, along its three principal axes, and aren't lines of a spectrum. Its quartiles are those of the wavenumbers among which its kinetic energy along that axis is shared once all atoms move. Inside the host's bands these are rough, since they rest mostly on the perfect crystal's force constants, and are no sharp lines. A small v is a vacancy.", "notes": ["In the search r²SCAN preferred a somewhat different structure, so in r²SCAN this one may be metastable."], "structure_in_r²SCAN": {"shape": "One N lies on a 2-fold site of O, with 2 Si at 1.61 Å. A 2-fold site of O is empty, 3.47 Å from the N.", "point_group": "Cs", "atoms_Å": {"N#1": "0.000 0.000 0.000", "Si#2": "-1.531 -0.454 -0.198", "Si#3": "1.532 -0.450 -0.197"}, "largest_force_left_eV/Å": 0.006}, "electrons_in_r²SCAN": {"net_spin_μB": 0, "least_gap_within_one_spin_at_the_k_point_eV": 2.8, "energies_of_other_net_spins_above_it_unrelaxed_eV": {"2 μB": 3.13}}, "top_of_the_host's_phonon_bands_in_r²SCAN": "1209 cm⁻¹, from the force constants of a perfect cell of 160 sites. Those lack the long-range field of the longest longitudinal optical waves, which may lie higher, or in a gap. Without that field a gap among the optical bands can also close, and a mode in it then isn't listed.", "local_modes": [{"r²SCAN_wavenumber_cm⁻¹": 1353, "degeneracy": 1, "lies": "12% above the host's phonon bands", "motion": "N#1 moves to and fro between Si#3 and Si#2, lengthening one distance as it shortens the other: an asymmetric stretch.", "shares_of_its_kinetic_energy": {"N#1": 0.77, "Si#3": 0.09, "Si#2": 0.09}, "moves_for_a_longest_of_1": {"N#1": "-1.00 0.00 0.00", "Si#2": "0.23 0.06 0.02", "Si#3": "0.23 -0.06 -0.02"}, "changes_of_bonds_with_those_moves": {"N#1–Si#3": 1.19, "N#1–Si#2": -1.19}, "isotopes_in_r²SCAN": [{"change": "¹⁵N in place of ¹⁴N at N#1", "wavenumber_cm⁻¹": 1318, "shift_cm⁻¹": -34.7}], "by_method_cm⁻¹": {"r²SCAN": 1353, "HSE06": 1378, "PBEsol": 1312, "RPBE": 1292}, "methods'_range_as_%_of_their_mean": 6.4}, {"r²SCAN_wavenumber_cm⁻¹": 797, "degeneracy": 1, "lies": "in the gap between the host's phonon bands, from 768 to 890 cm⁻¹, but so near them that the longest longitudinal optical waves, which the cell lacks, may reach it", "shares_of_its_kinetic_energy": {"Si#2": 0.29, "Si#3": 0.29, "N#1": 0.12}, "moves_for_a_longest_of_1": {"N#1": "0.00 0.83 0.32", "Si#2": "-0.95 -0.32 -0.05", "Si#3": "0.95 -0.32 -0.07"}, "changes_of_bonds_with_those_moves": {"N#1–Si#3": 1.27, "N#1–Si#2": 1.27}, "isotopes_in_r²SCAN": [{"change": "¹⁵N in place of ¹⁴N at N#1", "wavenumber_cm⁻¹": 794, "shift_cm⁻¹": -3.0}], "by_method_cm⁻¹": {"r²SCAN": 797, "HSE06": 802, "PBEsol": 789, "RPBE": 793}, "methods'_range_as_%_of_their_mean": 1.7}], "light_atoms_in_r²SCAN": [{"atom": "N#1", "neighbours_Å": {"Si#3": 1.609, "Si#2": 1.609}, "angle_between_them_°": 144, "principal_axes": [{"axis": "-1.00 0.00 0.00", "force_constant_eV/Å²": 76.2, "own_wavenumber_cm⁻¹": 1216, "quartiles_cm⁻¹": [1350, 1350, 1350]}, {"axis": "0.00 0.93 0.36", "force_constant_eV/Å²": 9.86, "own_wavenumber_cm⁻¹": 438, "quartiles_cm⁻¹": [230, 320, 450]}, {"axis": "0.00 -0.36 0.93", "force_constant_eV/Å²": 4.48, "own_wavenumber_cm⁻¹": 295, "quartiles_cm⁻¹": [190, 230, 350]}]}], "bonds_by_method_Å": {"mean from N#1 to Si#3 and Si#2": {"r²SCAN": 1.609, "HSE06": 1.605, "PBEsol": 1.62, "RPBE": 1.625}}, "host_crystal": {"primitive_cell_Å": ["0.0000 0.0000 4.8559", "4.4423 2.7505 0.0000", "-4.4423 2.7505 0.0000"], "supercell_matrices": {"80 sites": [[0, 2, 0], [1, -1, -2], [-2, 1, 0]]}}, "run_times": ["r²SCAN relaxation, force constants and local modes, in VASP, in the small cell (79 atoms): 1,678 s on 16 vCPUs (AMD EPYC).", "HSE06 relaxation and displacements, in VASP, in the small cell (79 atoms): 1,363 s on 32 vCPUs (AMD EPYC).", "PBEsol relaxation and displacements, in VASP, in the small cell (79 atoms): 215 s on 16 vCPUs (AMD EPYC).", "RPBE relaxation and displacements, in VASP, in the small cell (79 atoms): 436 s on 16 vCPUs (AMD EPYC).", "r²SCAN single point at another spin, in VASP, in the small cell (79 atoms): 173 s on 16 vCPUs (AMD EPYC)."]}